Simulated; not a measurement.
{"reaction": "Nb((CH3)3CN)(N(CH3)2)3 + CH3OH → Nb((CH3)3CN)(N(CH3)2)2(CH3O) + HN(CH3)2", "what": "Protolysis in the gas: the CH3O of CH3OH takes the place of N(CH3)2 on Nb, and that leaves with its H.", "abbreviations": {"(CH3)3CN": "tert-butylimido, bound by N"}, "about": "One reaction of two uncharged molecules in the gas. The first is a precursor for atomic layer or chemical vapour deposition, a fragment of one or the product of its earlier exchanges, and the other a co-reactant, etchant, by-product or radical that it may meet. Such reactions run where doses overlap, and are only analogues of those on a surface. The reaction was listed by rule, so the same pair may react faster in another way, and its molecules may never have been made. Each is taken as a monomer, though some, such as BH3 and many of Al's, dimerise. Formulas show which atoms are joined, and no multiple bonds.", "method": {"program": "PySCF 2.15.1, in Gaussian basis sets with density fitting. Elements beyond Kr have scalar-relativistic core potentials, and lighter ones no relativity.", "search": "The learned potential OrbMol-v2 searched each molecule's shapes, conformers and spins. It sought the path from random guesses with the bonds half made, and by drawing the free molecules together, and followed each saddle down on both sides. Isomers of one complex are taken to interconvert freely.", "structures": "The lowest few forms of each molecule and the lowest path's saddles were relaxed in ωB97X-D3(BJ), in def2-TZVP with def2-SVP on C and H. So were that path's intermediates, and the reactants' complex and the deepest one where the potential binds them by over 34 kJ/mol, in one whole spin. That functional also gave the harmonic vibrations (by finite differences), the dipoles, the Mayer bond orders and the Hirshfeld charges, whose free atoms are spherical, spin-restricted Hartree–Fock ones.", "energies": "Single points on those structures in def2-TZVPD, with no counterpoise correction. ωB97M-V is the main method, and each molecule has the spin that is lowest in it. Open shells are unrestricted, and so is a singlet saddle, pair's complex or molecule with a partly filled d shell, where ωB97X-D3(BJ) finds that lower. Those states were tested for stability only in that functional, from which the others start. The d⁰ molecules of Cr, Ru and Os were tested too, unless a doubt says otherwise, but are taken as open shells only where all four functionals prefer that by 8 kJ/mol or more, since exact exchange favours it. Other singlet molecules are restricted and untested. r²SCAN has no exact exchange, and usually puts barriers too low. Spin–orbit coupling is left out, but for the levels of free O, OH and halogen atoms, which are from separate first-order PBE0 runs in our DFT code.", "thermal_terms": "Ideal gases at 1 bar, of rigid rotors with unscaled harmonic vibrations, each in one conformer. The entropy of modes under about 100 cm⁻¹ is damped by Grimme's formula. All the methods share these terms.", "rates": "Transition-state theory from the free reactants over each saddle, with Eckart's tunnelling. That is in series with their meeting, as hard spheres 5 Å across, and with the products' parting, by detailed balance with such a meeting (or for a single product, with its falling apart at kT/h). They're forward rates, in the limit of high pressure, with any complex in a steady state. An error of 10 kJ/mol changes one eightfold at 300 °C. The shared entropies' error can be tenfold too, and isn't in the spread."}, "known_errors": ["Against measurements on small molecules, ωB97M-V missed three of our five marks. Its reaction enthalpies are off by 7 kJ/mol on average (8%) in 27 cases with no transition metal, which passed, and by 20 (24%) in 14 with one, which missed. Its 16 rates of abstraction are off threefold on average, which passed. Its 12 other rates are off twentyfold, and their changes between like cases by 106%, which missed. The worst are its only two of transition metals: Ti(NMe2)4 with NH3 is ten million times too slow, for no known reason, and Fe(CO)4 with H2, which changes spin, 20,000 times too fast. Its 20 activation energies are off by 7 kJ/mol (42%), which missed. In that order CCSD(T), which lacks that Ti case, is off by 6%, 16%, elevenfold, eightfold and 21%. Four more cases have no calculated rate. Nearly all the rates are of silanes and germanes, and none is of Mo, W, Ru, Rh or Ir, nor of an exchange between centres, a silylation, an addition to an oxo or a transfer of O.", "In 47 random cases with a rate, most of them small, a separate search from other random starts gave one over ten times higher in 1 (2%), by 300,000 times, and over ten times lower in 2.", "DFT refines only the potential's lowest saddle for a stage, unless that fails. "], "molecules": {"Nb((CH3)3CN)(N(CH3)2)3": {"spin": "singlet", "reacting_bonds": ["Nb–N 2.00 Å, order 0.85"], "charges_e": ["Nb +0.78"], "dipole_D": 0.88, "symmetry_number": 3}, "CH3OH": {"spin": "singlet", "reacting_bonds": ["H–O 0.96 Å, order 0.98"], "dipole_D": 1.78, "symmetry_number": 1}, "Nb((CH3)3CN)(N(CH3)2)2(CH3O)": {"spin": "singlet", "reacting_bonds": ["Nb–O 1.92 Å, order 0.83"], "charges_e": ["Nb +0.81"], "dipole_D": 0.18, "symmetry_number": 1}, "HN(CH3)2": {"spin": "singlet", "reacting_bonds": ["H–N 1.01 Å, order 0.98"], "dipole_D": 1.07, "symmetry_number": 1}}, "reaction_enthalpy_at_298_K_kJ_mol": {"ωB97M-V": -57.4, "PW6B95-D3(BJ)": -56.3, "PBE0-D3(BJ)": -54.7, "r²SCAN-D4": -59.0, "range": "4.3 kJ/mol, 8% of their mean size", "signs": "agree"}, "of_which_zero_point_kJ_mol": 2.8, "reaction_entropy_at_298_K_J_mol_K": 20.3, "ωB97M-V_reaction_free_energy_at_1_bar_kJ_mol": {"100 °C": -64.7, "200 °C": -66.0, "300 °C": -67.2, "400 °C": -68.3}, "paths": [{"whole_spin": "singlet", "tries": 224, "path": "The lowest found. A lower one may exist.", "stages": [{"saddle_between": "the reactants' complex and the products' complex, by descents on the potential, whose saddle is like this one", "imaginary_mode_cm-1": "615i", "enthalpy_over_the_free_reactants_at_298_K_kJ_mol": {"ωB97M-V": -25.3, "PW6B95-D3(BJ)": -19.2, "PBE0-D3(BJ)": -27.3, "r²SCAN-D4": -33.7, "range": "14.5 kJ/mol, 55% of their mean size", "signs": "agree"}, "of_which_zero_point_kJ_mol": -0.7, "entropy_at_298_K_J_mol_K": -176.7, "parting": ["Nb–N 2.18 Å, order 0.64", "H–O 1.14 Å, order 0.59"], "forming": ["Nb–O 2.40 Å, order 0.34", "H–N 1.36 Å, order 0.35"], "charge_on_the_first_reactants_atoms_e": 0.08, "structure_Å": "Nb 0.00 0.00 0.00; C -0.37 0.98 -3.84; H -0.09 1.28 -4.86; H -1.11 1.69 -3.45; H -0.84 -0.02 -3.89; C 0.87 0.93 -2.93; C 1.88 -0.09 -3.45; H 1.45 -1.10 -3.47; H 2.78 -0.10 -2.82; H 2.20 0.17 -4.48; C 1.52 2.32 -2.86; H 0.81 3.08 -2.49; H 1.87 2.64 -3.86; H 2.38 2.31 -2.18; N 0.43 0.55 -1.60; C -2.20 -1.98 0.46; H -3.17 -1.78 -0.02; H -2.16 -1.41 1.40; H -2.17 -3.06 0.72; N -1.10 -1.62 -0.42; C -1.20 -2.28 -1.70; H -0.36 -2.01 -2.35; H -1.20 -3.38 -1.58; H -2.14 -2.01 -2.23; C 2.74 -1.38 0.21; H 2.08 -2.27 0.16; H 3.08 -1.17 -0.82; H 3.62 -1.65 0.81; N 2.01 -0.26 0.78; C 2.83 0.94 0.86; H 2.25 1.77 1.29; H 3.72 0.79 1.50; H 3.18 1.26 -0.14; C -1.72 1.53 1.96; H -1.45 2.42 2.58; H -1.44 0.64 2.54; H -2.81 1.55 1.82; N -1.02 1.56 0.69; C -1.32 2.79 -0.04; H -2.41 2.89 -0.20; H -0.99 3.68 0.53; H -0.82 2.79 -1.01; C 0.08 -2.19 2.72; H -0.89 -2.32 3.23; H 0.14 -2.94 1.92; H 0.88 -2.40 3.46; O 0.20 -0.87 2.23; H 1.24 -0.64 1.83"}], "lowest_complexes_found": [{"what": "the products' complex", "enthalpy_over_the_free_reactants_at_298_K_kJ_mol": {"ωB97M-V": -107.8, "PW6B95-D3(BJ)": -101.2, "PBE0-D3(BJ)": -98.7, "r²SCAN-D4": -106.0, "range": "9.1 kJ/mol, 9% of their mean size", "signs": "agree"}, "entropy_at_298_K_J_mol_K": -168.9, "parting": ["Nb–N 2.42 Å, order 0.31", "H–O 2.54 Å, order 0.00"], "forming": ["Nb–O 1.98 Å, order 0.79", "H–N 1.02 Å, order 0.94"], "charge_on_the_first_reactants_atoms_e": 0.16}, {"what": "the reactants' complex", "enthalpy_over_the_free_reactants_at_298_K_kJ_mol": {"ωB97M-V": -30.2, "PW6B95-D3(BJ)": -28.7, "PBE0-D3(BJ)": -30.4, "r²SCAN-D4": -30.4, "range": "1.7 kJ/mol, 6% of their mean size", "signs": "agree"}, "entropy_at_298_K_J_mol_K": -144.2, "parting": ["Nb–N 2.02 Å, order 0.74", "H–O 0.97 Å, order 0.93"], "forming": ["Nb–O 3.79 Å, order 0.04", "H–N 2.01 Å, order 0.03"], "charge_on_the_first_reactants_atoms_e": 0.07}]}], "rates": {"°C": [100, 200, 300, 400], "log10_rate_constant_cm3_per_molecule_and_s": {"ωB97M-V": [-12.1, -12.7, -13.0, -13.2], "PW6B95-D3(BJ)": [-13.0, -13.4, -13.6, -13.7], "PBE0-D3(BJ)": [-11.8, -12.5, -12.8, -13.1], "r²SCAN-D4": [-10.9, -11.8, -12.2, -12.6], "range": [2.1, 1.6, 1.4, 1.1]}, "ωB97M-V_log10_chance_per_collision": [-2.7, -3.3, -3.7, -4.0], "ωB97M-V_limited_at_300_°C_by": "a saddle", "ωB97M-V_tunnelling_factor_at_the_highest_saddle": [1.0, 1.0, 1.0, 1.0]}, "doubts": ["Some of these results are doubtful; see the notes after them."], "notes_on_the_results": {"doubts": ["Its highest saddle lies below the free reactants in electronic energy, where transition-state theory overstates the rate. No barrier was sought on the way into the complex before it."]}, "run_times": ["search over shapes, conformers and spins, with the learned potential OrbMol-v2, 2 runs (38 to 42 atoms): 193 to 233 s each on 16 vCPUs (AMD EPYC).", "ωB97X-D3(BJ) relaxations and vibrations, and single points in four functionals, in PySCF (42 atoms): 8,097 s on 32 vCPUs (AMD EPYC).", "search over shapes, conformers and spins, with the learned potential OrbMol-v2, 2 runs (6 to 10 atoms): 12 to 25 s each on 4 vCPUs (AMD EPYC).", "ωB97X-D3(BJ) relaxations and vibrations, and single points in four functionals, in PySCF, 2 runs (6 to 10 atoms): 31 to 95 s each on 4 vCPUs (AMD EPYC).", "ωB97X-D3(BJ) relaxations and vibrations, and single points in four functionals, in PySCF (38 atoms): 6,613 s on 16 vCPUs (AMD EPYC).", "search for a reaction's path, with the learned potential OrbMol-v2 (48 atoms): 4,581 s on 16 vCPUs (AMD EPYC).", "ωB97X-D3(BJ) saddle search and vibrations, and single points in four functionals, in PySCF (48 atoms): 15,135 s on 32 vCPUs (AMD EPYC).", "ωB97X-D3(BJ) relaxation of a complex, its vibrations, and single points in four functionals, in PySCF, 2 runs (48 atoms): 9,876 to 11,162 s each on 32 vCPUs (AMD EPYC).", "search for a reaction's path, with the learned potential OrbMol-v2 (48 atoms): 3,006 s on 32 vCPUs (AMD EPYC)."]}